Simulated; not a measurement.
{"reaction": "MoBr4 + HN(CH3)2 → Mo(N(CH3)2)Br3 + HBr", "what": "Protolysis in the gas: the N(CH3)2 of HN(CH3)2 takes the place of Br on Mo, and that leaves with its H.", "about": "One reaction of two uncharged molecules in the gas. The first is a precursor for atomic layer or chemical vapour deposition, a fragment of one or the product of its earlier exchanges, and the other a co-reactant, etchant, by-product or radical that it may meet. Such reactions run where doses overlap, and are only analogues of those on a surface. The reaction was listed by rule, so the same pair may react faster in another way, and its molecules may never have been made. Each is taken as a monomer, though some, such as BH3 and many of Al's, dimerise. Formulas show which atoms are joined, and no multiple bonds.", "method": {"program": "PySCF 2.15.1, in Gaussian basis sets with density fitting. Elements beyond Kr have scalar-relativistic core potentials, and lighter ones no relativity.", "search": "The learned potential OrbMol-v2 searched each molecule's shapes, conformers and spins. It sought the path from random guesses with the bonds half made, and by drawing the free molecules together, and followed each saddle down on both sides. Isomers of one complex are taken to interconvert freely.", "structures": "The lowest few forms of each molecule and the lowest path's saddles were relaxed in ωB97X-D3(BJ), in def2-TZVP with def2-SVP on C and H. So were that path's intermediates, and the reactants' complex and the deepest one where the potential binds them by over 34 kJ/mol, in one whole spin. That functional also gave the harmonic vibrations (by finite differences), the dipoles, the Mayer bond orders and the Hirshfeld charges, whose free atoms are spherical, spin-restricted Hartree–Fock ones.", "energies": "Single points on those structures in def2-TZVPD, with no counterpoise correction. ωB97M-V is the main method, and each molecule has the spin that is lowest in it. Open shells are unrestricted, and so is a singlet saddle, pair's complex or molecule with a partly filled d shell, where ωB97X-D3(BJ) finds that lower. Those states were tested for stability only in that functional, from which the others start. The d⁰ molecules of Cr, Ru and Os were tested too, unless a doubt says otherwise, but are taken as open shells only where all four functionals prefer that by 8 kJ/mol or more, since exact exchange favours it. Other singlet molecules are restricted and untested. r²SCAN has no exact exchange, and usually puts barriers too low. Spin–orbit coupling is left out, but for the levels of free O, OH and halogen atoms, which are from separate first-order PBE0 runs in our DFT code.", "thermal_terms": "Ideal gases at 1 bar, of rigid rotors with unscaled harmonic vibrations, each in one conformer. The entropy of modes under about 100 cm⁻¹ is damped by Grimme's formula. All the methods share these terms.", "rates": "Transition-state theory from the free reactants over each saddle, with Eckart's tunnelling. That is in series with their meeting, as hard spheres 5 Å across, and with the products' parting, by detailed balance with such a meeting (or for a single product, with its falling apart at kT/h). They're forward rates, in the limit of high pressure, with any complex in a steady state. An error of 10 kJ/mol changes one eightfold at 300 °C. The shared entropies' error can be tenfold too, and isn't in the spread."}, "known_errors": ["Against measurements on small molecules, ωB97M-V missed three of our five marks. Its reaction enthalpies are off by 7 kJ/mol on average (8%) in 27 cases with no transition metal, which passed, and by 20 (24%) in 14 with one, which missed. Its 16 rates of abstraction are off threefold on average, which passed. Its 12 other rates are off twentyfold, and their changes between like cases by 106%, which missed. The worst are its only two of transition metals: Ti(NMe2)4 with NH3 is ten million times too slow, for no known reason, and Fe(CO)4 with H2, which changes spin, 20,000 times too fast. Its 20 activation energies are off by 7 kJ/mol (42%), which missed. In that order CCSD(T), which lacks that Ti case, is off by 6%, 16%, elevenfold, eightfold and 21%. Four more cases have no calculated rate. Nearly all the rates are of silanes and germanes, and none is of Mo, W, Ru, Rh or Ir, nor of an exchange between centres, a silylation, an addition to an oxo or a transfer of O.", "In 47 random cases with a rate, most of them small, a separate search from other random starts gave one over ten times higher in 1 (2%), by 300,000 times, and over ten times lower in 2.", "DFT refines only the potential's lowest saddle for a stage, unless that fails. "], "molecules": {"MoBr4": {"spin": "triplet", "other_spins_over_it_kJ_mol": {"singlet, as one determinant that mixes spins (⟨S²⟩ is 1.00 in ωB97M-V), so the pure spin's gap can be twice this": {"ωB97M-V": 33.7, "PW6B95-D3(BJ)": 31.6, "PBE0-D3(BJ)": 34.6, "r²SCAN-D4": 41.5}}, "reacting_bonds": ["Mo–Br 2.36 Å, order 1.17"], "charges_e": ["Mo +0.49"], "dipole_D": 0.0, "symmetry_number": 12}, "HN(CH3)2": {"spin": "singlet", "reacting_bonds": ["H–N 1.01 Å, order 0.98"], "dipole_D": 1.07, "symmetry_number": 1}, "Mo(N(CH3)2)Br3": {"spin": "triplet", "other_spins_over_it_kJ_mol": {"singlet, as one determinant that mixes spins (⟨S²⟩ is 0.91 in ωB97M-V), so the pure spin's gap can be twice this": {"ωB97M-V": 29.8, "PW6B95-D3(BJ)": 26.3, "PBE0-D3(BJ)": 29.6, "r²SCAN-D4": 35.1}}, "reacting_bonds": ["Mo–N 1.85 Å, order 1.22"], "charges_e": ["Mo +0.53"], "dipole_D": 5.34, "symmetry_number": 1}, "HBr": {"spin": "singlet", "reacting_bonds": ["H–Br 1.42 Å, order 0.99"], "dipole_D": 0.95, "symmetry_number": 1}}, "reaction_enthalpy_at_298_K_kJ_mol": {"ωB97M-V": 9.5, "PW6B95-D3(BJ)": 21.5, "PBE0-D3(BJ)": 16.5, "r²SCAN-D4": 18.4, "range": "12.0 kJ/mol, 73% of their mean size", "signs": "agree"}, "of_which_zero_point_kJ_mol": -13.5, "reaction_entropy_at_298_K_J_mol_K": -2.5, "ωB97M-V_reaction_free_energy_at_1_bar_kJ_mol": {"100 °C": 10.6, "200 °C": 10.7, "300 °C": 10.7, "400 °C": 10.5}, "paths": [{"whole_spin": "triplet", "tries": 152, "path": "The lowest found. A lower one may exist.", "stages": [{"saddle_between": "the reactants' complex and the products' complex, by descents in DFT", "imaginary_mode_cm-1": "680i", "enthalpy_over_the_free_reactants_at_298_K_kJ_mol": {"ωB97M-V": 29.4, "PW6B95-D3(BJ)": 36.1, "PBE0-D3(BJ)": 17.1, "r²SCAN-D4": 14.0, "range": "22.1 kJ/mol, 92% of their mean size", "signs": "agree"}, "of_which_zero_point_kJ_mol": -12.9, "entropy_at_298_K_J_mol_K": -148.0, "parting": ["Mo–Br 3.87 Å, order 0.11", "H–N 1.32 Å, order 0.33"], "forming": ["Mo–N 1.98 Å, order 0.87", "H–Br 1.65 Å, order 0.68"], "charge_on_the_first_reactants_atoms_e": -0.17, "spin_on_them": 1.92, "structure_Å": "Mo 0.00 0.00 0.00; Br 0.19 -1.62 1.72; Br -0.84 3.47 -1.48; Br 2.12 0.45 -0.93; Br -1.53 -0.73 -1.65; C 0.22 2.29 1.80; H 0.27 1.74 2.75; H 1.23 2.35 1.36; H -0.13 3.32 1.99; N -0.70 1.64 0.85; H -0.76 2.46 -0.18; C -2.08 1.54 1.36; H -2.47 2.56 1.53; H -2.11 0.97 2.30; H -2.71 1.06 0.61"}], "lowest_complexes_found": [{"what": "the reactants' complex", "enthalpy_over_the_free_reactants_at_298_K_kJ_mol": {"ωB97M-V": -115.7, "PW6B95-D3(BJ)": -106.4, "PBE0-D3(BJ)": -110.7, "r²SCAN-D4": -102.1, "range": "13.6 kJ/mol, 13% of their mean size", "signs": "agree"}, "entropy_at_298_K_J_mol_K": -168.4, "parting": ["Mo–Br 2.39 Å, order 1.09", "H–N 1.02 Å, order 0.94"], "forming": ["Mo–N 2.31 Å, order 0.41", "H–Br 3.05 Å, order 0.00"], "charge_on_the_first_reactants_atoms_e": -0.18, "spin_on_them": 1.96}]}], "rates": {"°C": [100, 200, 300, 400], "log10_rate_constant_cm3_per_molecule_and_s": {"ωB97M-V": [-18.2, -17.3, -16.7, -16.2], "PW6B95-D3(BJ)": [-19.2, -18.1, -17.3, -16.7], "PBE0-D3(BJ)": [-16.5, -16.0, -15.6, -15.3], "r²SCAN-D4": [-16.2, -15.7, -15.3, -15.1], "range": [3.0, 2.4, 2.0, 1.6]}, "ωB97M-V_log10_chance_per_collision": [-8.8, -7.9, -7.3, -6.9], "ωB97M-V_limited_at_300_°C_by": "a saddle", "ωB97M-V_tunnelling_factor_at_the_highest_saddle": [1.4, 1.2, 1.2, 1.1]}, "run_times": ["search over shapes, conformers and spins, with the learned potential OrbMol-v2, 4 runs (2 to 13 atoms): 14 to 75 s each on 4 vCPUs (AMD EPYC).", "ωB97X-D3(BJ) relaxations and vibrations, and single points in four functionals, in PySCF (5 atoms): 6,673 s on 16 vCPUs (Intel Xeon).", "ωB97X-D3(BJ) relaxations and vibrations, and single points in four functionals, in PySCF, 2 runs (2 to 10 atoms): 10 to 95 s each on 4 vCPUs (AMD EPYC).", "ωB97X-D3(BJ) relaxations and vibrations, and single points in four functionals, in PySCF (13 atoms): 8,044 s on 8 vCPUs (AMD EPYC).", "search for a reaction's path, with the learned potential OrbMol-v2, 2 runs (15 atoms): 370 to 524 s each on 16 vCPUs (AMD EPYC).", "ωB97X-D3(BJ) saddle search and vibrations, and single points in four functionals, in PySCF (15 atoms): 7,031 s on 16 vCPUs (AMD EPYC).", "ωB97X-D3(BJ) relaxation of a complex, its vibrations, and single points in four functionals, in PySCF (15 atoms): 4,475 s on 16 vCPUs (AMD EPYC)."]}